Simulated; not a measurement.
{"material": "amorphous Si₆₈Y₂₀Al₁₂ oxynitride with 31% N", "family": "silicate, aluminate and oxynitride glasses", "design": {"Al": 12, "Mg": 0, "Sr": 0, "La": 0, "Y": 20, "Sc": 0, "Ta": 0, "Ti": 0, "nitrogen": 31}, "nominal_atomic_percent": {"Si": 26.22, "Y": 7.71, "Al": 4.63, "O": 42.39, "N": 19.05}, "method": "One small cell of this glass, which a learned potential quenched from the melt. r²SCAN in the DFT code relaxed the atoms without spin, in a cell whose volume the potential had set, and HSE06 was run on the result. A gap lies between a cell's highest filled and lowest empty levels at Γ, so tail and defect states count. The formation energy is from the elements' crystals and O₂ and N₂ molecules, with no correction. The quench is many orders of magnitude faster than any real melt's, and the glass has no hydrogen or pores, so a deposited film may be denser or lighter. This composition may crystallise, unmix or lose nitrogen when it is really melted.", "check_against_measurements": "None of these values has been checked against measurements.", "atoms_in_the_cell": {"Al": 4, "N": 15, "O": 34, "Si": 20, "Y": 7}, "shows_crystalline_order": false, "formation_energy_ev_per_atom": -2.527, "r2scan_gap_ev": 3.81, "hse06_gap_ev": 4.738, "relaxation": {"converged": true, "steps": 10, "energy_change_ev": -0.127, "largest_force_left_ev_per_angstrom": 0.032}, "structure_from_the_learned_potential": {"cubic_cell_side_angstrom": 10.086, "positions_angstrom": {"Al": [[1.838, 8.608, 6.122], [8.941, 0.51, 3.102], [5.802, 0.966, 8.291], [9.394, 4.684, 3.312]], "N": [[5.461, 3.164, 2.663], [5.677, 0.756, 1.444], [7.332, 8.849, 0.325], [9.703, 5.205, 7.601], [4.167, 5.793, 2.485], [2.746, 3.203, 2.65], [6.064, 3.391, 5.497], [5.923, 0.644, 6.445], [8.569, 1.153, 1.249], [9.955, 3.558, 1.942], [4.877, 9.77, 9.173], [3.47, 9.295, 6.687], [7.528, 5.826, 6.136], [0.684, 1.306, 3.652], [9.974, 9.059, 2.474]], "O": [[2.012, 4.187, 6.795], [1.835, 1.629, 8.414], [9.493, 3.089, 9.376], [9.175, 6.939, 0.887], [7.413, 3.727, 7.817], [5.759, 7.988, 6.312], [5.239, 5.261, 7.348], [4.807, 8.086, 1.218], [7.457, 1.987, 3.372], [9.788, 9.962, 9.179], [3.791, 6.501, 5.549], [7.501, 0.85, 8.767], [3.647, 2.022, 5.404], [2.047, 5.557, 8.861], [6.566, 6.289, 1.016], [8.365, 9.785, 4.61], [8.821, 7.992, 6.832], [9.474, 2.394, 6.843], [7.351, 3.249, 0.848], [3.9, 4.28, 0.428], [6.31, 7.411, 3.375], [4.781, 9.612, 4.268], [7.735, 6.622, 8.815], [2.557, 10.012, 2.205], [0.806, 9.943, 6.847], [4.869, 2.465, 7.814], [2.182, 9.063, 8.989], [1.415, 6.896, 6.485], [1.721, 8.671, 4.38], [1.562, 6.896, 1.917], [0.737, 3.998, 4.249], [9.652, 6.456, 3.44], [4.099, 7.311, 8.294], [7.726, 4.565, 3.693]], "Si": [[6.678, 2.05, 1.786], [8.352, 0.105, 9.995], [9.041, 3.604, 7.883], [1.3, 9.749, 3.15], [7.698, 7.163, 0.235], [0.025, 7.425, 2.126], [3.708, 8.941, 8.32], [5.504, 6.826, 2.166], [6.591, 4.57, 6.671], [8.488, 6.467, 7.375], [1.117, 2.9, 2.934], [4.735, 6.738, 6.816], [1.275, 5.543, 7.414], [5.651, 9.404, 0.577], [5.077, 2.142, 6.159], [4.964, 9.415, 5.824], [6.648, 3.404, 3.899], [8.946, 2.827, 0.799], [1.156, 0.165, 8.467], [4.089, 4.099, 2.07]], "Y": [[3.087, 3.476, 8.683], [1.4, 2.271, 5.868], [8.513, 0.186, 6.696], [7.88, 7.54, 4.701], [4.049, 1.138, 3.077], [2.351, 6.154, 4.051], [3.107, 6.532, 0.401]]}}, "structure_relaxed_by_dft": {"cubic_cell_side_angstrom": 10.086, "positions_angstrom": {"Al": [[1.853, 8.598, 6.139], [8.953, 0.534, 3.091], [5.802, 0.965, 8.286], [9.408, 4.65, 3.33]], "N": [[5.452, 3.222, 2.661], [5.658, 0.805, 1.408], [7.326, 8.861, 0.342], [9.689, 5.219, 7.615], [4.148, 5.83, 2.476], [2.75, 3.173, 2.615], [6.066, 3.399, 5.505], [5.934, 0.65, 6.441], [8.699, 1.121, 1.225], [9.941, 3.527, 1.962], [4.874, 9.769, 9.17], [3.476, 9.308, 6.688], [7.539, 5.86, 6.115], [0.71, 1.276, 3.645], [9.951, 9.015, 2.533]], "O": [[1.984, 4.155, 6.854], [1.819, 1.588, 8.469], [9.493, 3.095, 9.376], [9.137, 6.903, 0.917], [7.416, 3.757, 7.815], [5.754, 8.007, 6.342], [5.27, 5.297, 7.342], [4.808, 8.132, 1.247], [7.423, 1.995, 3.322], [9.765, 9.906, 9.134], [3.79, 6.498, 5.561], [7.498, 0.852, 8.776], [3.659, 2.003, 5.376], [2.022, 5.527, 8.902], [6.519, 6.3, 0.982], [8.358, 9.837, 4.612], [8.83, 8.0, 6.796], [9.482, 2.416, 6.842], [7.364, 3.223, 0.839], [3.896, 4.306, 0.431], [6.359, 7.396, 3.356], [4.771, 9.587, 4.268], [7.739, 6.679, 8.799], [2.546, 9.952, 2.196], [0.818, 9.952, 6.83], [4.83, 2.449, 7.814], [2.174, 9.021, 8.984], [1.423, 6.899, 6.546], [1.743, 8.631, 4.39], [1.565, 6.916, 1.872], [0.761, 3.96, 4.254], [9.724, 6.416, 3.445], [4.078, 7.308, 8.305], [7.735, 4.569, 3.7]], "Si": [[6.59, 2.127, 1.793], [8.363, 0.107, 10.001], [9.038, 3.614, 7.894], [1.297, 9.716, 3.15], [7.679, 7.172, 0.237], [0.022, 7.403, 2.118], [3.705, 8.946, 8.31], [5.504, 6.855, 2.163], [6.607, 4.599, 6.653], [8.484, 6.492, 7.362], [1.127, 2.882, 2.93], [4.741, 6.758, 6.82], [1.264, 5.535, 7.447], [5.654, 9.424, 0.577], [5.065, 2.144, 6.163], [4.97, 9.414, 5.821], [6.652, 3.413, 3.902], [8.957, 2.792, 0.799], [1.143, 0.126, 8.465], [4.059, 4.12, 2.075]], "Y": [[3.038, 3.429, 8.75], [1.401, 2.257, 5.87], [8.494, 0.174, 6.684], [7.955, 7.542, 4.652], [4.033, 1.104, 3.072], [2.381, 6.263, 4.02], [3.12, 6.55, 0.369]]}}, "run_times": ["a learned potential's quench at 7 K/ps in LAMMPS, 4 melts to a run, 4 runs (399 to 402 atoms): 4,421 to 4,470 s each on 4 vCPUs (AMD EPYC).", "a learned potential's quench of 6 small cells in LAMMPS (83 atoms): 208 s on 4 vCPUs (Intel Xeon).", "r²SCAN relaxation, 6 runs (78 to 83 atoms): 24 to 173 s each on 16 vCPUs (Intel Xeon).", "r²SCAN single point, 6 runs (78 to 83 atoms): 6 to 15 s each on 16 vCPUs (Intel Xeon).", "HSE06 single point, 6 runs (78 to 83 atoms): 15 to 54 s each on 16 vCPUs (Intel Xeon)."]}